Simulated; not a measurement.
{"property": "how strain changes a point defect's energies", "host": "zircon-type HfSiO4", "formula": "HfSiO4", "defect": "B on a site of Si paired with an interstitial H", "symbol": "B_Si–H_i", "method": "Plane-wave PAW DFT, in a supercell of 180 sites with one k-point away from Γ, Gaussian smearing of 0.01 eV and no symmetry, at 0 K and without vibrations, dispersion or spin–orbit coupling. Each charge starts from its own lowest site, structure and spin, which a search of many sites, rebonded shapes and random moves had found in r²SCAN and HSE06, without strain and with an older build. HSE06 relaxed the atoms to 0.005 eV/Å without strain, and to 0.01 at each strain of the series. DD-r²SCAN and r²SCAN each moved the atoms again, without strain. Each method has its own lattice and elastic constants, and its cutoff's middle is 510 eV in HSE06, 570 eV in DD-r²SCAN and 570 eV in r²SCAN. DD-r²SCAN is a dielectric-dependent global hybrid on r²SCAN, whose 26.9% of exact exchange is the inverse of r²SCAN's optical permittivity. Each relaxed cell was searched for lower electronic states, with an open shell's net spin held. A strained one starts from the unstrained structure and magnetic order, so another form may come lower under strain. Dipoles come from the stress less the perfect supercell's, averaged over the defect's own symmetry. Charged formation energies have Kumagai and Oba's correction, with r²SCAN's static permittivity and its slope in the strain. Their dipoles take the band edge's own slope, in place of the program's estimated offset.", "known_error": "Against measurements, and as a share of their mean size, HSE06 missed the volumes of 12 dopants in Si, Ge, GaAs and diamond by 20% on average, the pressure shifts of 16 levels in Si, Ge, GaAs and InP by 19%, and the traceless dipoles of 6 defects in Si and diamond by 26%, with every clear sign right. Most of those levels' shifts are largely the band's own. No other host was checked, and so no oxide or nitride.", "definitions": "Strain and stress are positive in tension. The conventional cell's a lies along x and its b in the plane of x and y, and tensors are listed as xx, yy, zz, yz, xz and xy. The elastic dipole is minus the formation energy's slope in the strain, with the atoms' chemical potentials fixed. The relaxation volume is that energy's slope in the pressure, where 1 Å³ is 6.24 meV/GPa. It's the crystal's change of volume at a fixed number of sites. An atom's listed neighbours are only its nearest, and may leave out bonds that are over about a tenth longer. A charged defect's values depend on where its electrons go, and have the Fermi level tied to the valence band's top unless they name the conduction band. Where a strain splits either edge, dipoles and slopes take its mean, while the series takes the highest valence state and the lowest conduction one. Under biaxial strain the crystal is a film on the named plane with a free face, and under uniaxial stress a bar along the named direction with free sides, both by linear elasticity. Slopes are for the printed orientation under each equivalent plane or direction. The series takes at each sign the one that lowers the energy most, as if the defect could turn. Each charge is oriented and turned by itself, so the difference of two charges' printed slopes needn't be a level's. The values hold only for the printed form and its copies under the host's symmetry. Any form on an unlike site or along an unlike bond wasn't strained, though it can lie close in energy and have slopes of the other sign.", "notes": ["At the charge -2: In the search this pair lay above its separated parts at every Fermi level, so it isn't bound, and would last only while they can't move.", "All the methods share a supercell and k-point that needn't have the host's symmetry. Where an unpaired electron has nearly equal orbitals to choose from, that can pick one or turn the dipole."], "host_crystal": {"space_group": "I4_1/amd", "a_b_c_Å": {"HSE06": [6.591, 6.591, 5.958], "DD-r²SCAN": [6.552, 6.552, 5.937], "r²SCAN": [6.581, 6.581, 5.971]}, "volume_per_atom_Å3": {"HSE06": 10.78, "DD-r²SCAN": 10.62, "r²SCAN": 10.78}, "bulk_modulus_GPa": {"HSE06": 231, "DD-r²SCAN": 248, "r²SCAN": 235}, "elastic_constants_in_HSE06_GPa": {"C11": 438, "C12": 66, "C13": 155, "C33": 507, "C44": 116, "C66": 53}, "band_gap_eV": {"HSE06": 7.24, "DD-r²SCAN": 8.67, "r²SCAN": 5.99}, "gap_under_pressure_meV_per_GPa": {"HSE06": 24.6, "DD-r²SCAN": 24.3, "r²SCAN": 24.8}, "dipole_to_add_per_unit_charge_for_the_conduction_band_in_HSE06_eV": [5.8, 5.8, 5.3, 0.0, 0.0, 0.0]}, "states": [{"charge": 1, "net_spin_μB": 1, "structure_in_HSE06": {"point_group_within_0.04_Å": "1", "in_words": "One B has 4 O at 1.40 to 1.58 Å, and lies 0.18 Å from a site of Si, which in the perfect crystal has 4 neighbours at a mean 1.62 Å. One H lies between the sites, with 1 O at 0.98 Å. The host's other largest moves are O by 0.31 Å. The largest moments, in μB, are 0.78 on O.", "nearest_atoms_Å": ["B -0.64 -0.59 0.48", "H 0.63 0.59 -0.48", "O 0.52 -0.38 -0.57", "O -0.61 -1.75 1.27", "O -0.70 0.54 1.34", "O -1.78 -0.64 -0.56"]}, "Bader_charges_and_volumes_in_HSE06": "B +2.42 e and 1.2 Å³; H +0.62 e and 1.5 Å³; the perfect host's Hf +2.85 e and 9.4 Å³; the perfect host's O -1.54 e and 13.1 Å³; the perfect host's Si +3.30 e and 2.8 Å³", "elastic_dipole_eV": {"HSE06": [2.7, -9.7, -10.3, 0.5, -0.3, -0.7], "DD-r²SCAN": [3.3, -10.2, -10.3, 0.3, 0.0, -0.7], "r²SCAN": [-1.2, -8.1, -12.0, 0.5, -1.3, -0.8]}, "relaxation_volume_Å3": {"HSE06": -3.4, "DD-r²SCAN": -3.2, "r²SCAN": -4.3}, "relaxation_volume_with_the_Fermi_level_at_the_conduction_band_Å3": {"HSE06": 0.5, "DD-r²SCAN": 0.7, "r²SCAN": -0.3}, "slopes_of_the_formation_energy": {"meV_per_%_of_biaxial_strain": {"(0 0 1)": {"HSE06": 7, "DD-r²SCAN": 6, "r²SCAN": 18}}, "meV_per_%_of_strain_under_uniaxial_stress": {"[1 0 0]": {"HSE06": -62, "DD-r²SCAN": -68, "r²SCAN": -28}, "[0 1 0]": {"HSE06": 68, "DD-r²SCAN": 74, "r²SCAN": 44}}}}, {"charge": 0, "net_spin_μB": 0, "structure_in_HSE06": {"point_group_within_0.1_Å": "1", "in_words": "One B has 3 O at 1.39 to 1.40 Å, and lies 0.54 Å from a site of Si, which in the perfect crystal has 4 neighbours at a mean 1.62 Å. One H lies between the sites, with 1 O at 0.96 Å.", "nearest_atoms_Å": ["B -0.84 -0.52 0.46", "H 0.84 0.52 -0.46", "O 0.93 -0.32 -0.93", "O -0.55 -1.64 1.22", "O -1.55 -0.51 -0.73", "O -0.54 0.63 1.21"]}, "Bader_charges_and_volumes_in_HSE06": "B +2.41 e and 1.4 Å³; H +0.61 e and 1.6 Å³", "elastic_dipole_eV": {"HSE06": [1.3, -6.2, -7.2, -0.6, -5.1, -0.2], "DD-r²SCAN": [1.3, -6.5, -7.6, -0.6, -5.2, -0.2], "r²SCAN": [1.1, -6.4, -7.2, -0.6, -5.0, -0.2]}, "relaxation_volume_Å3": {"HSE06": -2.4, "DD-r²SCAN": -2.4, "r²SCAN": -2.5}, "slopes_of_the_formation_energy": {"meV_per_%_of_biaxial_strain": {"(0 0 1)": {"HSE06": 5, "DD-r²SCAN": 6, "r²SCAN": 7}}, "meV_per_%_of_strain_under_uniaxial_stress": {"[1 0 0]": {"HSE06": -37, "DD-r²SCAN": -38, "r²SCAN": -36}, "[0 1 0]": {"HSE06": 42, "DD-r²SCAN": 44, "r²SCAN": 43}}}}, {"charge": -2, "net_spin_μB": 0, "structure_in_HSE06": {"point_group_within_0.1_Å": "m", "in_words": "One H lies between the sites, with 1 B at 1.19 Å and 1 Si at 1.57 Å. One B has 1 H at 1.19 Å and 3 O at 1.46 to 1.48 Å, and lies 0.79 Å from a site of Si, which in the perfect crystal has 4 neighbours at a mean 1.62 Å.", "nearest_atoms_Å": ["H -0.55 0.00 0.23", "B 0.55 0.00 -0.23", "O 0.10 0.00 -1.61", "O 1.15 -1.15 0.48", "O 1.15 1.15 0.48", "Si -1.97 0.00 0.90"]}, "Bader_charges_and_volumes_in_HSE06": "H -0.73 e and 4.5 Å³; B +2.33 e and 1.4 Å³", "elastic_dipole_eV": {"HSE06": [6.4, 0.6, 9.8, 0.0, -4.3, 0.0], "DD-r²SCAN": [6.1, 0.5, 9.8, 0.0, -4.3, 0.0], "r²SCAN": [6.0, 0.5, 9.5, 0.0, -4.1, 0.0]}, "relaxation_volume_Å3": {"HSE06": 3.4, "DD-r²SCAN": 3.1, "r²SCAN": 3.2}, "relaxation_volume_with_the_Fermi_level_at_the_conduction_band_Å3": {"HSE06": -4.5, "DD-r²SCAN": -4.7, "r²SCAN": -4.7}, "slopes_of_the_formation_energy": {"meV_per_%_of_biaxial_strain": {"(0 0 1)": {"HSE06": -11, "DD-r²SCAN": -7, "r²SCAN": -7}}, "meV_per_%_of_strain_under_uniaxial_stress": {"[1 0 0]": {"HSE06": -36, "DD-r²SCAN": -33, "r²SCAN": -32}, "[0 1 0]": {"HSE06": 25, "DD-r²SCAN": 27, "r²SCAN": 26}}}}], "levels": [{"transition": "(+1/0)", "notes": ["In r²SCAN it lies outside the gap."], "above_the_valence_band_eV": {"HSE06": 0.61, "DD-r²SCAN": 1.38, "r²SCAN": -0.06}, "growth_of_its_distance_from_the_valence_band_meV_per_GPa": {"HSE06": 6, "DD-r²SCAN": 5, "r²SCAN": 11}, "growth_of_its_distance_from_the_conduction_band_meV_per_GPa": {"HSE06": 18, "DD-r²SCAN": 19, "r²SCAN": 14}}, {"transition": "(0/-2)", "above_the_valence_band_eV": {"HSE06": 5.77, "DD-r²SCAN": 6.64, "r²SCAN": 4.85}, "growth_of_its_distance_from_the_valence_band_meV_per_GPa": {"HSE06": 18, "DD-r²SCAN": 17, "r²SCAN": 18}, "growth_of_its_distance_from_the_conduction_band_meV_per_GPa": {"HSE06": 7, "DD-r²SCAN": 7, "r²SCAN": 7}}], "agreement_of_the_methods": "Each of the defect's volumes and slopes has 3 methods. Of the 16 that aren't close to zero, they agree on every sign, and their range is a median 9% of the largest size. They agree on the order of the charges' volumes.", "series_in_HSE06": {"hydrostatic_pressure": {"volume_change_%": [-1.5, 0.0, 1.5], "pressure_GPa": [3.61, 0.0, -3.33], "band_gap_eV": [7.323, 7.238, 7.152], "charge_+1": {"change_in_formation_energy_meV": [-77, 0, 69], "the_same_at_the_conduction_band_meV": [7, 0, -17], "mean_distance_from_B_to_its_3_nearest_O_Å": [1.45, 1.455, 1.46], "mean_distance_from_H_to_its_1_nearest_O_Å": [0.977, 0.977, 0.976]}, "charge_0": {"change_in_formation_energy_meV": [-60, 0, 46], "mean_distance_from_B_to_its_3_nearest_O_Å": [1.394, 1.393, 1.395], "mean_distance_from_H_to_its_1_nearest_O_Å": [0.966, 0.965, 0.964]}, "charge_-2": {"change_in_formation_energy_meV": [64, 0, -81], "mean_distance_from_H_to_its_1_nearest_B_Å": [1.194, 1.194, 1.194], "mean_distance_from_B_to_its_1_nearest_H_Å": [1.194, 1.194, 1.194]}, "(+1/0)_above_the_valence_band_eV": [0.628, 0.611, 0.587], "(0/-2)_above_the_valence_band_eV": [5.83, 5.768, 5.705]}, "biaxial_strain_on_(0 0 1)": {"strain_%": [-2.0, -1.0, 0.0, 1.0, 2.0], "stress_GPa": [-9.11, -4.33, 0.0, 3.88, 7.31], "volume_change_per_unit_strain": 1.39, "band_gap_eV": [7.374, 7.32, 7.238, 7.15, 7.062], "rise_of_the_valence_top_beyond_its_mean_slope_meV": [-2, 1, 0, 5, 11], "charge_+1": {"change_in_formation_energy_meV": [-47, -12, 0, 3, -8], "the_same_at_the_conduction_band_meV": [89, 70, 0, -86, -184], "mean_distance_from_B_to_its_3_nearest_O_Å": [1.449, 1.453, 1.455, 1.457, 1.458], "mean_distance_from_H_to_its_1_nearest_O_Å": [0.979, 0.977, 0.977, 0.976, 0.975]}, "charge_0": {"change_in_formation_energy_meV": [-45, -14, 0, -3, -21], "mean_distance_from_B_to_its_3_nearest_O_Å": [1.393, 1.393, 1.393, 1.394, 1.394], "mean_distance_from_H_to_its_1_nearest_O_Å": [0.967, 0.966, 0.965, 0.964, 0.964]}, "charge_-2": {"change_in_formation_energy_meV": [-12, -2, 0, -29, -79], "mean_distance_from_H_to_its_1_nearest_B_Å": [1.194, 1.194, 1.194, 1.194, 1.194], "mean_distance_from_B_to_its_1_nearest_H_Å": [1.194, 1.194, 1.194, 1.194, 1.194]}, "(+1/0)_above_the_valence_band_eV": [0.613, 0.609, 0.611, 0.605, 0.598], "(0/-2)_above_the_valence_band_eV": [5.784, 5.774, 5.768, 5.755, 5.739]}, "uniaxial_stress_along_[1 0 0]_unless_another_is_named": {"strain_%": [-1.0, 0.0, 1.0], "stress_GPa": [-4.05, 0.0, 3.74], "volume_change_per_unit_strain": 0.66, "band_gap_eV": [7.277, 7.238, 7.197], "charge_+1": {"direction": ["[0 1 0]", null, "[1 0 0]"], "change_in_formation_energy_meV": [-71, 0, -65], "the_same_at_the_conduction_band_meV": [-33, 0, -106], "mean_distance_from_B_to_its_3_nearest_O_Å": [1.455, 1.455, 1.457], "mean_distance_from_H_to_its_1_nearest_O_Å": [0.977, 0.977, 0.976]}, "charge_0": {"direction": ["[0 1 0]", null, "[1 0 0]"], "change_in_formation_energy_meV": [-45, 0, -40], "mean_distance_from_B_to_its_3_nearest_O_Å": [1.392, 1.393, 1.392], "mean_distance_from_H_to_its_1_nearest_O_Å": [0.965, 0.965, 0.964]}, "charge_-2": {"direction": ["[0 1 0]", null, "[1 0 0]"], "change_in_formation_energy_meV": [-28, 0, -46], "mean_distance_from_H_to_its_1_nearest_B_Å": [1.193, 1.194, 1.193], "mean_distance_from_B_to_its_1_nearest_H_Å": [1.193, 1.194, 1.193]}, "(+1/0)_above_the_valence_band_eV": [0.637, 0.611, 0.635], "(0/-2)_above_the_valence_band_eV": [5.776, 5.768, 5.765]}}, "run_times": ["HSE06 relaxation and search for lower states of the perfect supercell, in the DFT code (180 atoms): 38 s on one H200.", "HSE06 relaxation and search for lower states, in the DFT code, 3 runs (181 atoms): 43 to 57 s each on one H100.", "HSE06 relaxations and searches for lower states under strain of the perfect supercell, in the DFT code, 4 runs (180 atoms): 69 to 143 s each on one H200.", "HSE06 relaxations and searches for lower states under strain, in the DFT code, 3 runs (181 atoms): 287 to 403 s each on one H100.", "DD-r²SCAN relaxation and search for lower states of the perfect supercell, in the DFT code (180 atoms): 55 s on one H200.", "DD-r²SCAN relaxation and search for lower states, in the DFT code, 3 runs (181 atoms): 69 to 88 s each on one H100.", "r²SCAN relaxation and search for lower states of the perfect supercell, in the DFT code (180 atoms): 201 s on 16 vCPUs (AMD EPYC).", "r²SCAN relaxation and search for lower states, in the DFT code, 3 runs (181 atoms): 185 to 337 s each on 16 vCPUs (AMD EPYC, Intel Xeon)."]}